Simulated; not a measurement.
{"formula": "Cs3Al2As3", "space_group": "P2_1/m", "property": "effective masses", "method": {"name": "r²SCAN+rVV10 without spin–orbit coupling or phonons, as the bare bands' conductivity masses, averaged over each edge's carriers at 300 K", "program": "The DFT code and BoltzTraP2 26.3.1", "known_error": "In our tests against HSE06 with spin–orbit coupling, r²SCAN's mean masses were 8% off for the electrons of 12 semiconductors and 13% off for the holes of nine, which were mostly too light."}, "notes": ["A carrier's mass is the harmonic mean over directions.", "The distance to the next band is the least at one k-point, among the states within 0.1 eV of the edge.", "Coordinates of k are in the reciprocal axes of the conventional cell.", "The remaining notes are on the crystal's structure and ground state.", "The gap in r²SCAN+rVV10 is typically 20 to 30% too narrow, by our tests."], "structure": {"cell": {"a": 8.093, "b": 6.022, "c": 10.904, "beta": 109.52}, "sites": [["Cs", "2e", 0.0284, 0.25, 0.1454], ["Cs", "2e", 0.3482, 0.25, 0.9396], ["Cs", "2e", 0.9632, 0.25, 0.5957], ["Al", "4f", 0.49, 0.0002, 0.3498], ["As", "2e", 0.3262, 0.25, 0.4638], ["As", "2e", 0.6704, 0.25, 0.2703], ["As", "2e", 0.7083, 0.25, 0.8128]], "relaxed_in": "r²SCAN+rVV10", "starting_structure": "a guess, made by putting other elements into another crystal's structure, and relaxing or resizing it with learned potentials"}, "values": {"electron_mass_mₑ": 0.52, "electron_masses_by_direction_mₑ": {"at 3° from the normal to the ab plane": 0.41, "along b": 0.52, "at 3° from a": 0.72}, "electron_density_of_states_mass_mₑ": 0.51, "effective_density_of_conduction_states_at_300_K_per_cm3": 9.1e+18, "conduction_bottom_at": "zone-boundary point k = (0.5, 0, 0)", "distance_to_the_next_conduction_band_eV": 0.19, "hole_mass_mₑ": 1.4, "hole_masses_by_direction_mₑ": {"along b": 0.96, "at 2° from c": 0.97, "at 2° from the normal to the bc plane": 13}, "hole_density_of_states_mass_mₑ": 2.6, "effective_density_of_valence_states_at_300_K_per_cm3": 1e+20, "valence_top_at": "zone-boundary point k = (0.5, 0, 0)", "distance_to_the_next_valence_band_eV": 0.02}, "ground_state": {"method": "r²SCAN+rVV10", "program": "dft", "energy_above_hull_meV_per_atom": 0, "magnetic_order": "none"}, "run_times": {"this_property": ["r²SCAN+rVV10 single point with band energies, 6 runs (16 atoms, 24 k-points): from 16 s (bands at 33 k-points) to 51 s (bands at 320 k-points) on 16 vCPUs (Intel Xeon), summing to 3.5 min.", "r²SCAN+rVV10 single point with band energies (16 atoms, 24 k-points, bands at 1 k-point): 18 s on 4 vCPUs (Intel Xeon).", "BoltzTraP2, band interpolation and Boltzmann transport (16 atoms, 7 bands, 752 irreducible k-points): 16 s on 4 vCPUs (AMD EPYC).", "Together these used 58 vCPU-minutes."]}}